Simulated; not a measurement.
{"subject": "Diffusion of S along the Σ27 (115)[1-10] symmetric tilt boundary of Cu (fcc)", "series": ["Solutes and the host's own atoms diffusing along the Σ27 (115)[1-10] symmetric tilt boundary of Cu (fcc), in which the moving element changes", "Diffusion of S along grain boundaries of Cu (fcc), in which the boundary changes", "Diffusion of S along the Σ27 (115)[1-10] symmetric tilt boundary of metals, in which the host changes"], "method": "Plane-wave PAW r²SCAN, at a cutoff of 450 eV, with no spin–orbit coupling, zero-point energy, tunnelling or entropy. The periodic cell has 216 sites and one defect, 7.6 Å from its images. Its size is fixed, as are the atoms at its second boundary, 12.5 Å away. The perfect crystal's cell has 108 sites, and meshes that are about as dense. A learned potential proposed the defect's forms and the hops between them, some of several atoms at once, within about 4.5 Å of the boundary. An optimiser of ours then relaxed on r²SCAN's forces the forms that might be lowest, and the forms and saddles of the lowest routes, aiming at 0.03 eV/Å, on 3 k-points and with a Gaussian smearing of 0.25 eV. Those runs had no spin. For some lesser hop it found only a path that stays under the route's top, and no saddle. Hops in which atoms pass from site to site in a ring round the cell were left out. Each relaxed hop was traced from end to end, in steps that move no atom by more than about 1 Å, so a short one may have no points but its ends and its top. No frequencies were calculated. Each energy is a single point on 24 k-points, with a search for lower electronic states, extrapolated from a smearing of 0.15 eV. There the program solves a few k-points and interpolates to the rest, and the search's trials take a coarser mesh. The other methods are such single points on r²SCAN's deciding structures, on 24 k-points, scaled to their own volume of Cu: PBEsol (360 eV, lengths × 0.9964) and RPBE (360 eV, lengths × 1.0269). Lengths, charges and moments are r²SCAN's. A route is a chain of hops that carries S on without end, at least partly along the named direction, and its migration barrier is its highest point over that defect's lowest form. A guest and its vacancy or extra atom travel together, within about half the cell's width, so routes on which they part are left out. Each activation energy counts from the lowest state in its own cell, so where the boundary binds the mover it can have a higher one than the crystal and still carry more. An activation energy adds the cost of forming that defect from the lowest state of S in the same cell, with the host's atoms taken from or given to the perfect crystal.", "known_errors": "In random cases without a gap, a second search, twice as hard and on another potential, changed the easiest direction's value by 0.03 eV on average (2% of the mean value), and by over 0.1 eV in 4 of 32, and the other direction's by 0.02 eV on average (1% of the mean value), and by over 0.1 eV in 3 of 32. In tests, mostly of metals' grain boundaries, a new search in a cell of about twice the area changed the easiest direction's value by 0.15 eV on average (8% of the mean value), and by over 0.1 eV in 7 of 12, and the other direction's by 0.13 eV on average (6% of the mean value), and by over 0.1 eV in 3 of 11. One ordered boundary or interface at 0 K isn't a real one, which is more disordered and has many routes.", "lab_check": "This sort missed its lab check, of activation energies in metals. Differences between guests in one metal were off by 0.41 eV, or 148% of their measured size. Differences between metals' self-diffusion were off by 0.50 eV, or 54% of their measured size. Most guests' measurements are of the triple product, which includes segregation, and were compared with the route's top over the guest in the perfect crystal. The median of three of our higher-energy boundaries stood for a polycrystal. Each was taken in its easiest direction, though a real polycrystal needs the harder ones too.", "clean_boundary": {"method": "r²SCAN", "crystal": "fcc", "sigma": 27, "disorientation_deg": 31.59, "energy_J_m2": 0.767, "excess_volume_A": 0.1, "work_of_separation_J_m2": 3.08, "roomiest_hole_radius_A": 1.9, "roomiest_hole_radius_in_the_bulk_A": 1.79, "repeat_in_coincidence_cells": 2, "found_by": "A search of 4,129 trials on interatomic potentials, ranked by the learned PET-MAD, varied the grains' slide, the boundary's number of atoms and its repeat, at the crystal's composition. r²SCAN relaxed the lowest candidates, and this is the lowest of those that ended soundly, or the simplest that ties with it. Another form lies within 3% of its energy."}, "in_the_perfect_crystal": [{"defect": "S on a site", "searched": {"PET-MAD": {"starts": 5, "forms": 1}, "r²SCAN": {"forms": 1}}, "forms": [{"form": "A", "S": {"neighbours_A": {"Cu": [2.55, 2.55, 2.55, 2.56, 2.56, 2.56, 2.56, 2.56, 2.57, 2.57, 2.57, 2.57]}, "next_atom_beyond_those_A": 3.59, "Voronoi_volume_A3": 11.9, "from_the_nearest_Cu_site_A": 0.01, "Bader_charge_e": -0.75}, "over_the_lowest_form_eV": {"r²SCAN": 0.0}}], "lowest_form_over_the_lowest_state_of_S_here_eV": {"r²SCAN": 0.0, "PBEsol": 0.0, "RPBE": 0.0}}, {"defect": "S in place of Cu, with one Cu vacancy", "searched": {"PET-MAD": {"starts": 20, "forms": 5, "paths": 9}, "r²SCAN": {"forms": 1, "paths": 2}}, "forms": [{"form": "A", "S": {"neighbours_A": {"Cu": [2.4, 2.4, 2.41, 2.41, 2.55, 2.58, 2.7, 2.71, 2.72, 2.72, 2.81]}, "next_atom_beyond_those_A": 3.39, "Voronoi_volume_A3": 13.1, "from_the_nearest_Cu_site_A": 0.29, "Bader_charge_e": -0.74}, "emptiest_Cu_site_before_it_was_emptied": {"neighbours_A": {"Cu": [2.53, 2.53, 2.53, 2.53, 2.53, 2.53, 2.53, 2.53, 2.53, 2.53, 2.53, 2.53]}, "next_atom_beyond_those_A": 3.58, "Voronoi_volume_A3": 11.4}, "nearest_atom_to_that_site_now_A": 2.24, "S_to_that_A": 2.24, "over_the_lowest_form_eV": {"r²SCAN": 0.0}}], "lowest_form_over_the_lowest_state_of_S_here_eV": {"r²SCAN": 0.73, "PBEsol": 0.87, "RPBE": 0.64}, "main_hops": [{"hop": 1, "between_forms": ["A", "A"], "atoms_that_move_A": [["S", 1.96]], "S_at_the_top": {"neighbours_A": {"Cu": [2.25, 2.26, 2.29, 2.29]}, "next_atom_beyond_those_A": 2.73, "Voronoi_volume_A3": 14.4, "Bader_charge_e": -0.71}, "top_over_its_two_ends_eV": {"r²SCAN": [0.2, 0.2]}, "top_over_the_lowest_form_eV": {"r²SCAN": 0.2}}, {"hop": 2, "between_forms": ["A", "A"], "atoms_that_move_A": [["Cu", 2.5]], "Cu_at_the_top": {"neighbours_A": {"S": [2.25], "Cu": [2.34, 2.36, 2.36, 2.75, 2.75, 2.75, 2.76]}, "next_atom_beyond_those_A": 3.29, "Voronoi_volume_A3": 14.5, "Bader_charge_e": 0.2}, "top_over_its_two_ends_eV": {"r²SCAN": [0.74, 0.74]}, "top_over_the_lowest_form_eV": {"r²SCAN": 0.74}}], "lowest_route_in_any_direction": {"hops_in_a_repeat": 4, "repeat_A": 2.53, "highest_hop": 2, "migration_barrier_eV": {"r²SCAN": 0.74, "PBEsol": 0.74, "RPBE": 0.64}}}, {"defect": "S as an interstitial, or on a site beside an interstitial Cu atom", "not_calculated": "The learned potential put this defect's forms, and any routes that it found, over 1 eV above another's."}], "at_the_boundary": [{"defect": "S on a site", "searched": {"PET-MAD": {"starts": 29, "forms": 13}, "r²SCAN": {"forms": 10}}, "forms": [{"form": "A", "S": {"height_A": 1.33, "neighbours_A": {"Cu": [2.47, 2.47, 2.48, 2.48, 2.49, 2.54, 2.54, 2.54, 2.55, 2.56, 2.56]}, "next_atom_beyond_those_A": 3.43, "Voronoi_volume_A3": 11.8, "from_the_nearest_Cu_site_A": 0.08, "Bader_charge_e": -0.75}, "over_the_lowest_form_eV": {"r²SCAN": 0.0}}, {"form": "B", "S": {"height_A": 0.59, "neighbours_A": {"Cu": [2.35, 2.35, 2.37, 2.37, 2.57, 2.58, 2.62, 2.62, 2.63, 2.89, 2.9]}, "next_atom_beyond_those_A": 3.06, "Voronoi_volume_A3": 12.1, "from_the_nearest_Cu_site_A": 0.38, "Bader_charge_e": -0.76}, "over_the_lowest_form_eV": {"r²SCAN": 0.04}}, {"form": "C", "S": {"height_A": 3.03, "neighbours_A": {"Cu": [2.41, 2.47, 2.47, 2.47, 2.48, 2.48, 2.51, 2.55, 2.57, 2.62, 2.63]}, "next_atom_beyond_those_A": 3.43, "Voronoi_volume_A3": 11.7, "from_the_nearest_Cu_site_A": 0.07, "Bader_charge_e": -0.75}, "over_the_lowest_form_eV": {"r²SCAN": 0.05}}], "lowest_form_over_the_lowest_state_of_S_here_eV": {"r²SCAN": 0.0, "PBEsol": 0.0, "RPBE": 0.0}}, {"defect": "S in place of Cu, with one Cu vacancy", "searched": {"PET-MAD": {"starts": 292, "forms": 264, "paths": 411}, "r²SCAN": {"forms": 17, "paths": 14, "further_tops_looked_at": 10}}, "forms": [{"form": "A", "S": {"height_A": 0.93, "neighbours_A": {"Cu": [2.28, 2.31, 2.34, 2.44, 2.46, 2.46, 2.47, 2.72, 2.73, 2.87]}, "next_atom_beyond_those_A": 3.37, "Voronoi_volume_A3": 12.0, "from_the_nearest_Cu_site_A": 0.37, "Bader_charge_e": -0.78}, "emptiest_Cu_site_before_it_was_emptied": {"height_A": 0.72, "neighbours_A": {"Cu": [2.41, 2.41, 2.43, 2.43, 2.53, 2.53, 2.53, 2.53, 2.56, 2.56, 2.57, 2.86]}, "next_atom_beyond_those_A": 3.36, "Voronoi_volume_A3": 11.3}, "nearest_atom_to_that_site_now_A": 2.26, "S_to_that_A": 2.44, "over_the_lowest_form_eV": {"r²SCAN": 0.0}}, {"form": "B", "S": {"height_A": 1.41, "neighbours_A": {"Cu": [2.41, 2.41, 2.42, 2.48, 2.48, 2.53, 2.53, 2.54, 2.56, 2.56]}, "next_atom_beyond_those_A": 3.33, "Voronoi_volume_A3": 12.3, "from_the_nearest_Cu_site_A": 0.05, "Bader_charge_e": -0.76}, "emptiest_Cu_site_before_it_was_emptied": {"height_A": 3.82, "neighbours_A": {"Cu": [2.41, 2.45, 2.46, 2.46, 2.47, 2.47, 2.47, 2.49, 2.49, 2.53, 2.53]}, "next_atom_beyond_those_A": 3.49, "Voronoi_volume_A3": 11.2}, "nearest_atom_to_that_site_now_A": 2.28, "S_to_that_A": 2.45, "over_the_lowest_form_eV": {"r²SCAN": 0.05}}, {"form": "C", "S": {"height_A": 1.34, "neighbours_A": {"Cu": [2.37, 2.37, 2.42, 2.47, 2.51, 2.51, 2.55, 2.56, 2.6, 2.61]}, "next_atom_beyond_those_A": 3.51, "Voronoi_volume_A3": 12.3, "from_the_nearest_Cu_site_A": 0.14, "Bader_charge_e": -0.76}, "emptiest_Cu_site_before_it_was_emptied": {"height_A": 3.09, "neighbours_A": {"Cu": [2.41, 2.48, 2.48, 2.48, 2.49, 2.49, 2.49, 2.52, 2.52, 2.53, 2.53]}, "next_atom_beyond_those_A": 3.35, "Voronoi_volume_A3": 11.5}, "nearest_atom_to_that_site_now_A": 2.23, "S_to_that_A": 2.43, "over_the_lowest_form_eV": {"r²SCAN": 0.07}}, {"form": "D", "S": {"height_A": 1.36, "neighbours_A": {"Cu": [2.33, 2.35, 2.38, 2.5, 2.5, 2.51, 2.52, 2.55, 2.56, 2.84]}, "next_atom_beyond_those_A": 3.35, "Voronoi_volume_A3": 12.5, "from_the_nearest_Cu_site_A": 0.14, "Bader_charge_e": -0.76}, "emptiest_Cu_site_before_it_was_emptied": {"height_A": 1.4, "neighbours_A": {"Cu": [2.47, 2.47, 2.47, 2.48, 2.48, 2.48, 2.49, 2.49, 2.51, 2.53, 2.53]}, "next_atom_beyond_those_A": 3.36, "Voronoi_volume_A3": 11.5}, "nearest_atom_to_that_site_now_A": 2.35, "S_to_that_A": 2.39, "over_the_lowest_form_eV": {"r²SCAN": 0.08}}, {"form": "E", "S": {"height_A": 0.73, "neighbours_A": {"Cu": [2.29, 2.38, 2.39, 2.4, 2.48, 2.5, 2.6, 2.77, 2.82]}, "next_atom_beyond_those_A": 3.04, "Voronoi_volume_A3": 13.1, "from_the_nearest_Cu_site_A": 0.5, "Bader_charge_e": -0.75}, "emptiest_Cu_site_before_it_was_emptied": {"height_A": 1.4, "neighbours_A": {"Cu": [2.47, 2.47, 2.47, 2.48, 2.48, 2.48, 2.49, 2.49, 2.51, 2.53, 2.53]}, "next_atom_beyond_those_A": 3.36, "Voronoi_volume_A3": 11.5}, "nearest_atom_to_that_site_now_A": 2.1, "S_to_that_A": 2.1, "over_the_lowest_form_eV": {"r²SCAN": 0.14}}, {"form": "F", "S": {"height_A": 0.29, "neighbours_A": {"Cu": [2.37, 2.42, 2.42, 2.45, 2.47, 2.47, 2.66, 2.69, 2.7, 2.75, 2.96]}, "next_atom_beyond_those_A": 3.43, "Voronoi_volume_A3": 12.7, "from_the_nearest_Cu_site_A": 0.16, "Bader_charge_e": -0.76}, "emptiest_Cu_site_before_it_was_emptied": {"height_A": 1.4, "neighbours_A": {"Cu": [2.47, 2.47, 2.47, 2.48, 2.48, 2.48, 2.49, 2.49, 2.51, 2.53, 2.53]}, "next_atom_beyond_those_A": 3.36, "Voronoi_volume_A3": 11.5}, "nearest_atom_to_that_site_now_A": 2.38, "S_to_that_A": 2.38, "over_the_lowest_form_eV": {"r²SCAN": 0.15}}, {"form": "G", "S": {"height_A": 1.32, "neighbours_A": {"Cu": [2.37, 2.38, 2.42, 2.44, 2.5, 2.54, 2.56, 2.58, 2.6, 2.73]}, "next_atom_beyond_those_A": 3.49, "Voronoi_volume_A3": 12.6, "from_the_nearest_Cu_site_A": 0.17, "Bader_charge_e": -0.75}, "emptiest_Cu_site_before_it_was_emptied": {"height_A": 0.96, "neighbours_A": {"Cu": [2.41, 2.41, 2.47, 2.47, 2.49, 2.49, 2.53, 2.53, 2.59, 2.59, 2.7, 2.7]}, "next_atom_beyond_those_A": 3.22, "Voronoi_volume_A3": 11.4}, "nearest_atom_to_that_site_now_A": 2.31, "S_to_that_A": 2.31, "over_the_lowest_form_eV": {"r²SCAN": 0.2}}, {"form": "H", "S": {"height_A": 1.24, "neighbours_A": {"Cu": [2.36, 2.38, 2.42, 2.43, 2.46, 2.52, 2.58, 2.61, 2.63, 2.76]}, "next_atom_beyond_those_A": 3.32, "Voronoi_volume_A3": 12.7, "from_the_nearest_Cu_site_A": 0.22, "Bader_charge_e": -0.75}, "emptiest_Cu_site_before_it_was_emptied": {"height_A": 0.28, "neighbours_A": {"Cu": [2.45, 2.45, 2.49, 2.49, 2.52, 2.52, 2.53, 2.53, 2.53, 2.53, 2.64, 2.86]}, "next_atom_beyond_those_A": 3.22, "Voronoi_volume_A3": 11.5}, "nearest_atom_to_that_site_now_A": 2.28, "S_to_that_A": 2.28, "over_the_lowest_form_eV": {"r²SCAN": 0.23}}], "lowest_form_over_the_lowest_state_of_S_here_eV": {"r²SCAN": 0.43, "PBEsol": 0.57, "RPBE": 0.36}, "main_hops": [{"hop": 1, "between_forms": ["G", "E"], "atoms_that_move_A": [["S", 1.94]], "S_at_the_top": {"height_A": 0.94, "neighbours_A": {"Cu": [2.22, 2.26, 2.31, 2.4, 2.52]}, "next_atom_beyond_those_A": 2.78, "Voronoi_volume_A3": 14.3, "Bader_charge_e": -0.72}, "top_over_its_two_ends_eV": {"r²SCAN": [0.17, 0.23]}, "top_over_the_lowest_form_eV": {"r²SCAN": 0.37}}, {"hop": 2, "between_forms": ["F", "H"], "atoms_that_move_A": [["S", 2.17]], "S_at_the_top": {"height_A": 0.46, "neighbours_A": {"Cu": [2.23, 2.23, 2.33, 2.38, 2.46, 2.53]}, "next_atom_beyond_those_A": 2.97, "Voronoi_volume_A3": 14.0, "Bader_charge_e": -0.72}, "top_over_its_two_ends_eV": {"r²SCAN": [0.37, 0.29]}, "top_over_the_lowest_form_eV": {"r²SCAN": 0.52}}, {"hop": 3, "between_forms": ["C", "G"], "atoms_that_move_A": [["Cu", 2.34]], "Cu_at_the_top": {"height_A": 2.11, "neighbours_A": {"S": [2.28], "Cu": [2.32, 2.37, 2.43, 2.58, 2.61, 2.63]}, "next_atom_beyond_those_A": 2.93, "Voronoi_volume_A3": 14.0, "Bader_charge_e": 0.18}, "top_over_its_two_ends_eV": {"r²SCAN": [0.55, 0.42]}, "top_over_the_lowest_form_eV": {"r²SCAN": 0.62}}, {"hop": 4, "between_forms": ["A", "one that isn't listed"], "atoms_that_move_A": [["Cu", 2.48], ["S", 0.96]], "S_at_the_top": {"height_A": 0.86, "neighbours_A": {"Cu": [2.31, 2.35, 2.41, 2.41, 2.42, 2.48, 2.48, 2.51, 2.65, 2.73]}, "next_atom_beyond_those_A": 3.21, "Voronoi_volume_A3": 11.6, "Bader_charge_e": -0.79}, "top_over_the_lowest_form_eV": {"r²SCAN": 0.64}}, {"hop": 5, "between_forms": ["one that isn't listed", "one that isn't listed"], "atoms_that_move_A": [["Cu", 2.38]], "Cu_at_the_top": {"height_A": 0.13, "neighbours_A": {"S": [2.27], "Cu": [2.38, 2.39, 2.41, 2.52, 2.54, 2.78, 2.79]}, "next_atom_beyond_those_A": 3.06, "Voronoi_volume_A3": 14.0, "Bader_charge_e": 0.17}, "top_over_the_lowest_form_eV": {"r²SCAN": 0.65}}, {"hop": 6, "between_forms": ["F", "one that isn't listed"], "atoms_that_move_A": [["Cu", 2.34]], "Cu_at_the_top": {"height_A": 0.57, "neighbours_A": {"S": [2.26], "Cu": [2.36, 2.39, 2.43, 2.6, 2.74, 2.74, 2.81]}, "next_atom_beyond_those_A": 3.06, "Voronoi_volume_A3": 14.2, "Bader_charge_e": 0.2}, "top_over_the_lowest_form_eV": {"r²SCAN": 0.66}}, {"hop": 7, "between_forms": ["D", "H"], "atoms_that_move_A": [["Cu", 2.35]], "Cu_at_the_top": {"height_A": 0.59, "neighbours_A": {"S": [2.23], "Cu": [2.32, 2.37, 2.38, 2.6, 2.67, 2.75, 2.77]}, "next_atom_beyond_those_A": 3.14, "Voronoi_volume_A3": 13.9, "Bader_charge_e": 0.18}, "top_over_its_two_ends_eV": {"r²SCAN": [0.62, 0.46]}, "top_over_the_lowest_form_eV": {"r²SCAN": 0.69}}], "lowest_route_along_[1-10]": {"hops_in_a_repeat": 5, "repeat_A": {"[1-10]": 2.53, "[55-2]": 0.0}, "highest_hop": 3, "migration_barrier_eV": {"r²SCAN": 0.62, "PBEsol": 0.6, "RPBE": 0.56}}, "lowest_route_along_[55-2]": {"hops_in_a_repeat": 24, "repeat_A": {"[1-10]": 0.0, "[55-2]": 13.14}, "highest_hop": 7, "migration_barrier_eV": {"r²SCAN": 0.69, "PBEsol": 0.68, "RPBE": 0.6}}}, {"defect": "S as an interstitial, or on a site beside an interstitial Cu atom", "searched": {"PET-MAD": {"starts": 186, "forms": 55, "paths": 333}, "r²SCAN": {"forms": 10, "paths": 9, "further_tops_looked_at": 18}}, "forms": [{"form": "A", "S": {"height_A": 0.13, "neighbours_A": {"Cu": [2.19, 2.2, 2.2, 2.28, 2.29, 2.34, 2.35]}, "next_atom_beyond_those_A": 2.73, "Voronoi_volume_A3": 10.2, "from_the_nearest_Cu_site_A": 1.38, "Bader_charge_e": -0.82}, "host_atoms_well_off_their_sites": 3, "over_the_lowest_form_eV": {"r²SCAN": 0.0}}, {"form": "B", "S": {"height_A": 1.63, "neighbours_A": {"Cu": [2.16, 2.16, 2.21, 2.29, 2.31, 2.38, 2.39]}, "next_atom_beyond_those_A": 2.92, "Voronoi_volume_A3": 10.5, "from_the_nearest_Cu_site_A": 1.35, "Bader_charge_e": -0.8}, "host_atoms_well_off_their_sites": 1, "over_the_lowest_form_eV": {"r²SCAN": 0.17}}, {"form": "C", "S": {"height_A": 0.92, "neighbours_A": {"Cu": [2.24, 2.29, 2.37, 2.37, 2.38, 2.45, 2.54, 2.61, 2.8, 2.82, 2.87]}, "next_atom_beyond_those_A": 3.26, "Voronoi_volume_A3": 11.4, "from_the_nearest_Cu_site_A": 0.3, "Bader_charge_e": -0.76}, "Cu_atom_farthest_off_a_site": {"height_A": 0.19, "neighbours_A": {"S": [2.24], "Cu": [2.25, 2.27, 2.33, 2.35, 2.43, 2.44, 2.61, 2.71, 2.73]}, "next_atom_beyond_those_A": 3.43, "Voronoi_volume_A3": 10.7, "from_the_nearest_Cu_site_A": 1.37}, "S_to_that_A": 2.24, "host_atoms_well_off_their_sites": 3, "over_the_lowest_form_eV": {"r²SCAN": 0.9}}], "lowest_form_over_the_lowest_state_of_S_here_eV": {"r²SCAN": 0.39, "PBEsol": 0.5, "RPBE": 0.32}, "main_hops": [{"hop": 1, "between_forms": ["B", "B"], "atoms_that_move_A": [["S", 1.92], ["Cu", 1.11], ["Cu", 1.11]], "S_at_the_top": {"height_A": 1.51, "neighbours_A": {"Cu": [2.15, 2.19, 2.2, 2.24, 2.33]}, "next_atom_beyond_those_A": 2.86, "Voronoi_volume_A3": 12.2, "Bader_charge_e": -0.71}, "top_over_its_two_ends_eV": {"r²SCAN": [0.18, 0.18]}, "top_over_the_lowest_form_eV": {"r²SCAN": 0.35}}, {"hop": 2, "between_forms": ["one that isn't listed", "one that isn't listed"], "atoms_that_move_A": [["S", 1.66], ["Cu", 1.35], ["Cu", 1.11], ["Cu", 1.01]], "S_at_the_top": {"height_A": 0.55, "neighbours_A": {"Cu": [2.1, 2.12, 2.16, 2.22, 2.24, 2.27]}, "next_atom_beyond_those_A": 2.89, "Voronoi_volume_A3": 10.4, "Bader_charge_e": -0.78}, "top_over_the_lowest_form_eV": {"r²SCAN": 1.2}}, {"hop": 3, "between_forms": ["one that isn't listed", "one that isn't listed"], "atoms_that_move_A": [["S", 1.45], ["Cu", 1.35], ["Cu", 0.86], ["Cu", 0.83]], "S_at_the_top": {"height_A": 0.46, "neighbours_A": {"Cu": [2.12, 2.15, 2.2, 2.22, 2.28, 2.35, 2.46]}, "next_atom_beyond_those_A": 2.83, "Voronoi_volume_A3": 10.3, "Bader_charge_e": -0.79}, "top_over_the_lowest_form_eV": {"r²SCAN": 1.25}}, {"hop": 4, "between_forms": ["one that isn't listed", "one that isn't listed"], "atoms_that_move_A": [["Cu", 1.31], ["Cu", 1.3], ["Cu", 1.3], ["Cu", 1.24], ["Cu", 1.23], ["Cu", 0.89], ["Cu", 0.88]], "Cu_at_the_top": {"height_A": 1.67, "neighbours_A": {"Cu": [2.4, 2.42, 2.42, 2.44, 2.44, 2.5, 2.52, 2.62, 2.69, 2.7], "S": [2.6]}, "next_atom_beyond_those_A": 3.21, "Voronoi_volume_A3": 11.7, "Bader_charge_e": 0.04}, "top_over_the_lowest_form_eV": {"r²SCAN": 1.25}}, {"hop": 5, "between_forms": ["A", "C"], "atoms_that_move_A": [["S", 2.35], ["Cu", 2.04]], "S_at_the_top": {"height_A": 0.66, "neighbours_A": {"Cu": [2.21, 2.25, 2.26, 2.28, 2.29]}, "next_atom_beyond_those_A": 2.53, "Voronoi_volume_A3": 12.5, "Bader_charge_e": -0.75}, "top_over_its_two_ends_eV": {"r²SCAN": [1.3, 0.41]}, "top_over_the_lowest_form_eV": {"r²SCAN": 1.3}}], "lowest_route_along_[1-10]": {"hops_in_a_repeat": 2, "repeat_A": {"[1-10]": 2.53, "[55-2]": 0.0}, "highest_hop": 1, "migration_barrier_eV": {"r²SCAN": 0.35, "PBEsol": 0.42, "RPBE": 0.28}}, "lowest_route_along_[55-2]": {"highest_hop": 5, "migration_barrier_eV": {"r²SCAN": 1.3, "PBEsol": 1.38, "RPBE": 1.14}}}], "result": {"in the perfect crystal": {"carried_in_r²SCAN_by": "S in place of Cu, with one Cu vacancy", "activation_energy_eV": {"r²SCAN": 1.47, "PBEsol": 1.61, "RPBE": 1.28}}, "along [1-10]": {"carried_in_r²SCAN_by": "S as an interstitial, or on a site beside an interstitial Cu atom", "activation_energy_eV": {"r²SCAN": 0.74, "PBEsol": 0.91, "RPBE": 0.61}}, "along [55-2]": {"carried_in_r²SCAN_by": "S in place of Cu, with one Cu vacancy", "activation_energy_eV": {"r²SCAN": 1.13, "PBEsol": 1.25, "RPBE": 0.96}}, "segregation_energy_eV_negative_if_bound": {"r²SCAN": -0.34, "PBEsol": -0.33, "RPBE": -0.27}, "easiest_top_over_the_lowest_state_in_the_perfect_crystal_eV": {"r²SCAN": 0.4, "PBEsol": 0.58, "RPBE": 0.34}, "easiest_direction_less_the_perfect_crystal_eV": {"r²SCAN": -0.73, "PBEsol": -0.7, "RPBE": -0.67}, "agreement": "The methods agree on the sign. In r²SCAN, PBEsol and RPBE the activation energy is lower along the boundary. They span 0.06 eV, or 8% of the largest.", "with_the_segregation_energy_counted": {"about": "That difference plus the segregation energy is the change in the activation energy of the flux of S, while it's dilute and in equilibrium with the perfect crystal. A strongly bound one soon fills its sites, and then gains less.", "easiest_direction_less_the_perfect_crystal_eV": {"r²SCAN": -1.07, "PBEsol": -1.03, "RPBE": -0.94}, "agreement": "The methods agree on the sign. In r²SCAN, PBEsol and RPBE that flux has a lower activation energy along the boundary. They span 0.13 eV, or 12% of the largest."}, "log10_rates": {"about": "The common logarithm of (kT/h) exp(−E/kT), per second, with that activation energy as E. The prefactor is assumed, and entropies and correlation are left out, so it may be off by a few powers of ten.", "at_100_C": {"easiest direction": {"r²SCAN": 2.9, "PBEsol": 0.6, "RPBE": 4.7, "spread": 4.1}, "perfect crystal": {"r²SCAN": -7.0, "PBEsol": -8.9, "RPBE": -4.4, "spread": 4.5}}, "at_400_C": {"easiest direction": {"r²SCAN": 7.6, "PBEsol": 6.3, "RPBE": 8.6, "spread": 2.3}, "perfect crystal": {"r²SCAN": 2.1, "PBEsol": 1.1, "RPBE": 3.6, "spread": 2.5}}}}, "structures": {"of": "S as an interstitial, or on a site beside an interstitial Cu atom, at the boundary, relaxed in r²SCAN", "cell_A": [[7.5851, 0.0, 0.0], [0.0, 13.1378, 0.0], [0.0, 0.0, 24.9664]], "boundary_at_z_A": 12.48, "symbols": "Cu Cu Cu Cu Cu Cu Cu Cu Cu Cu Cu Cu Cu Cu Cu Cu Cu Cu Cu Cu Cu Cu Cu Cu Cu Cu Cu Cu Cu Cu Cu Cu Cu Cu Cu Cu Cu Cu Cu Cu Cu Cu Cu Cu Cu Cu Cu Cu Cu Cu Cu Cu Cu Cu Cu Cu Cu Cu Cu Cu Cu Cu Cu Cu Cu Cu Cu Cu Cu Cu Cu Cu Cu Cu Cu Cu Cu Cu Cu Cu Cu Cu Cu Cu Cu Cu Cu Cu Cu Cu Cu Cu Cu Cu Cu Cu Cu Cu Cu Cu Cu Cu Cu Cu Cu Cu Cu Cu Cu Cu Cu Cu Cu Cu Cu Cu Cu Cu Cu Cu Cu Cu Cu Cu Cu Cu Cu Cu Cu Cu Cu Cu Cu Cu Cu Cu Cu Cu Cu Cu Cu Cu Cu Cu Cu Cu Cu Cu Cu Cu Cu Cu Cu Cu Cu Cu Cu Cu Cu Cu Cu Cu Cu Cu Cu Cu Cu Cu Cu Cu Cu Cu Cu Cu Cu Cu Cu Cu Cu Cu Cu Cu Cu Cu Cu Cu Cu Cu Cu Cu Cu Cu Cu Cu Cu Cu Cu Cu Cu Cu Cu Cu Cu Cu Cu Cu Cu Cu Cu Cu Cu Cu Cu Cu Cu Cu S", "lowest_form_A": [[0.0, 7.56, 0.28], [1.26, 2.94, 0.72], [0.0, 10.71, 0.96], [1.26, 5.5, 1.0], [1.26, 12.79, 1.4], [1.26, 6.22, 23.57], [1.26, 12.07, 23.96], [0.0, 4.14, 24.01], [1.26, 9.51, 24.25], [0.0, 0.99, 24.68], [2.53, 7.56, 0.28], [3.79, 2.94, 0.72], [2.53, 10.71, 0.96], [3.79, 5.5, 1.0], [3.79, 12.79, 1.4], [3.79, 6.22, 23.57], [3.79, 12.07, 23.96], [2.53, 4.14, 24.01], [3.79, 9.51, 24.25], [2.53, 0.99, 24.68], [5.06, 7.56, 0.28], [6.32, 2.94, 0.72], [5.06, 10.71, 0.96], [6.32, 5.5, 1.0], [6.32, 12.79, 1.4], [6.32, 6.22, 23.57], [6.32, 12.07, 23.96], [5.06, 4.14, 24.01], [6.32, 9.51, 24.25], [5.06, 0.99, 24.68], [1.26, 8.69, 2.02], [0.0, 1.59, 2.28], [-0.0, 4.09, 2.64], [-0.0, 6.66, 3.02], [1.26, 10.92, 3.05], [1.26, 0.09, 3.78], [-0.0, 9.08, 4.14], [1.26, 2.53, 4.22], [1.26, 4.96, 4.62], [-0.0, 11.54, 5.07], [1.26, 7.31, 5.28], [-0.0, 0.86, 5.74], [1.26, 9.78, 6.2], [-0.01, 3.26, 6.22], [-0.01, 5.64, 6.71], [1.26, 12.26, 7.06], [-0.01, 8.05, 7.38], [1.26, 1.54, 7.76], [1.25, 3.99, 8.26], [-0.01, 10.49, 8.27], [1.25, 6.41, 8.73], [1.25, 8.72, 9.47], [-0.01, 12.88, 9.09], [-0.01, 2.36, 9.72], [-0.02, 4.91, 10.23], [1.26, 11.04, 10.43], [1.25, 6.89, 11.16], [1.35, 0.52, 10.98], [-0.02, 9.0, 11.59], [1.28, 3.41, 11.68], [-0.02, 11.98, 12.34], [-0.02, 5.44, 12.74], [1.25, 10.11, 13.33], [-0.02, 3.16, 13.85], [1.26, 7.52, 13.61], [1.33, 0.55, 13.9], [1.29, 4.9, 14.81], [-0.02, 11.66, 14.78], [-0.01, 9.13, 15.21], [-0.01, 6.74, 15.76], [1.27, 2.32, 15.72], [1.25, 13.13, 16.3], [-0.01, 4.11, 16.79], [1.25, 10.73, 16.75], [1.25, 8.35, 17.24], [-0.01, 1.58, 17.72], [1.25, 5.93, 17.82], [-0.01, 12.33, 18.31], [1.25, 3.32, 18.82], [-0.01, 9.97, 18.79], [-0.0, 7.57, 19.24], [1.26, 0.8, 19.78], [-0.0, 5.11, 19.84], [1.26, 11.6, 20.4], [1.26, 9.16, 20.78], [-0.0, 2.59, 20.85], [1.27, 6.73, 21.18], [1.26, 4.43, 21.89], [-0.0, 0.14, 22.0], [-0.0, 10.68, 22.35], [0.0, 8.17, 22.69], [1.26, 2.17, 22.96], [3.79, 8.69, 2.01], [2.53, 1.59, 2.28], [2.53, 4.09, 2.64], [2.53, 6.66, 3.02], [3.79, 10.92, 3.04], [3.79, 0.09, 3.78], [2.53, 9.08, 4.14], [3.79, 2.53, 4.22], [3.79, 4.96, 4.62], [2.53, 11.54, 5.06], [3.79, 7.31, 5.28], [2.52, 0.86, 5.73], [3.79, 9.78, 6.2], [2.52, 3.27, 6.22], [2.52, 5.65, 6.71], [3.79, 12.27, 7.05], [2.52, 8.05, 7.38], [3.78, 1.56, 7.74], [3.78, 4.0, 8.24], [2.52, 10.5, 8.27], [3.78, 6.4, 8.74], [3.78, 8.72, 9.47], [2.55, 12.9, 9.11], [2.52, 2.36, 9.73], [2.52, 4.89, 10.24], [3.78, 11.03, 10.44], [3.78, 6.89, 11.17], [3.78, 0.72, 11.18], [2.51, 9.0, 11.59], [3.77, 3.29, 11.67], [2.54, 12.01, 12.35], [2.52, 5.37, 12.72], [3.78, 10.08, 13.33], [2.53, 2.92, 13.73], [3.78, 7.48, 13.62], [3.78, 0.64, 13.76], [3.78, 4.84, 14.79], [2.52, 11.67, 14.77], [2.52, 9.13, 15.22], [2.53, 6.74, 15.77], [3.78, 2.32, 15.69], [3.78, 13.15, 16.26], [2.53, 4.11, 16.83], [3.78, 10.75, 16.74], [3.78, 8.36, 17.25], [2.52, 1.58, 17.73], [3.78, 5.94, 17.84], [2.52, 12.34, 18.31], [3.78, 3.32, 18.84], [2.52, 9.98, 18.79], [2.52, 7.57, 19.24], [3.78, 0.8, 19.79], [2.52, 5.11, 19.84], [3.79, 11.6, 20.4], [3.79, 9.16, 20.77], [2.52, 2.59, 20.85], [3.8, 6.73, 21.18], [3.79, 4.43, 21.89], [2.52, 0.14, 22.01], [2.53, 10.68, 22.35], [2.53, 8.17, 22.7], [3.79, 2.17, 22.96], [6.32, 8.69, 2.02], [5.06, 1.59, 2.28], [5.06, 4.09, 2.64], [5.05, 6.66, 3.02], [6.32, 10.92, 3.05], [6.32, 0.09, 3.78], [5.05, 9.08, 4.14], [6.32, 2.53, 4.22], [6.32, 4.96, 4.62], [5.06, 11.54, 5.06], [6.31, 7.31, 5.28], [5.06, 0.86, 5.73], [6.31, 9.78, 6.2], [5.05, 3.27, 6.22], [5.05, 5.65, 6.71], [6.31, 12.26, 7.05], [5.04, 8.05, 7.38], [6.31, 1.54, 7.76], [6.31, 3.99, 8.26], [5.04, 10.5, 8.28], [6.3, 6.41, 8.73], [6.3, 8.72, 9.47], [5.01, 12.9, 9.11], [5.04, 2.36, 9.74], [5.03, 4.89, 10.24], [6.3, 11.04, 10.43], [6.3, 6.89, 11.16], [6.21, 0.52, 10.99], [5.04, 9.0, 11.59], [6.26, 3.4, 11.68], [5.02, 12.01, 12.35], [5.04, 5.36, 12.72], [6.3, 10.11, 13.33], [5.01, 2.92, 13.73], [6.3, 7.52, 13.61], [6.23, 0.55, 13.89], [6.27, 4.9, 14.82], [5.04, 11.67, 14.77], [5.04, 9.13, 15.21], [5.03, 6.74, 15.77], [6.28, 2.32, 15.72], [6.3, 13.13, 16.3], [5.03, 4.11, 16.83], [6.31, 10.73, 16.75], [6.31, 8.35, 17.24], [5.04, 1.58, 17.73], [6.32, 5.93, 17.82], [5.04, 12.34, 18.31], [6.32, 3.32, 18.82], [5.05, 9.98, 18.79], [5.06, 7.57, 19.24], [6.31, 0.8, 19.78], [5.06, 5.11, 19.84], [6.32, 11.6, 20.4], [6.32, 9.16, 20.78], [5.06, 2.59, 20.85], [6.32, 6.73, 21.18], [6.32, 4.43, 21.89], [5.05, 0.14, 22.01], [5.06, 10.68, 22.35], [5.06, 8.17, 22.7], [6.32, 2.17, 22.96], [-0.0, 1.57, 12.35]], "top_of_the_easiest_route_A": [[0.0, 7.56, 0.28], [1.26, 2.94, 0.72], [0.0, 10.71, 0.96], [1.26, 5.5, 1.0], [1.26, 12.79, 1.4], [1.26, 6.22, 23.57], [1.26, 12.07, 23.96], [0.0, 4.14, 24.01], [1.26, 9.51, 24.25], [0.0, 0.99, 24.68], [2.53, 7.56, 0.28], [3.79, 2.94, 0.72], [2.53, 10.71, 0.96], [3.79, 5.5, 1.0], [3.79, 12.79, 1.4], [3.79, 6.22, 23.57], [3.79, 12.07, 23.96], [2.53, 4.14, 24.01], [3.79, 9.51, 24.25], [2.53, 0.99, 24.68], [5.06, 7.56, 0.28], [6.32, 2.94, 0.72], [5.06, 10.71, 0.96], [6.32, 5.5, 1.0], [6.32, 12.79, 1.4], [6.32, 6.22, 23.57], [6.32, 12.07, 23.96], [5.06, 4.14, 24.01], [6.32, 9.51, 24.25], [5.06, 0.99, 24.68], [1.26, 8.7, 2.01], [0.0, 1.59, 2.28], [-0.0, 4.1, 2.64], [-0.01, 6.68, 3.01], [1.26, 10.94, 3.05], [1.26, 0.11, 3.78], [-0.02, 9.1, 4.13], [1.26, 2.54, 4.22], [1.25, 4.98, 4.61], [-0.02, 11.56, 5.06], [1.25, 7.33, 5.26], [-0.02, 0.9, 5.74], [1.25, 9.8, 6.18], [-0.01, 3.3, 6.22], [-0.02, 5.68, 6.7], [1.23, 12.29, 7.02], [-0.03, 8.09, 7.36], [1.25, 1.61, 7.76], [1.24, 4.03, 8.26], [-0.02, 10.54, 8.28], [1.23, 6.45, 8.71], [1.24, 8.74, 9.45], [0.0, 12.94, 9.12], [-0.02, 2.44, 9.76], [-0.06, 4.96, 10.24], [1.22, 11.0, 10.44], [1.22, 6.93, 11.16], [-0.04, 9.05, 11.58], [1.24, 3.69, 11.78], [-0.04, 12.07, 12.34], [-0.06, 5.51, 12.8], [1.22, 10.12, 13.34], [0.0, 2.82, 13.7], [1.23, 7.6, 13.59], [1.21, 0.52, 14.05], [1.25, 4.69, 14.74], [-0.04, 11.66, 14.79], [-0.03, 9.12, 15.22], [-0.01, 6.65, 15.67], [1.26, 2.3, 15.72], [1.24, 13.09, 16.38], [-0.01, 4.08, 16.82], [1.23, 10.69, 16.78], [1.25, 8.29, 17.21], [-0.02, 1.56, 17.74], [1.25, 5.92, 17.81], [-0.03, 12.31, 18.34], [1.25, 3.31, 18.83], [-0.02, 9.94, 18.79], [-0.01, 7.55, 19.23], [1.25, 0.79, 19.8], [-0.0, 5.11, 19.83], [1.25, 11.58, 20.41], [1.26, 9.14, 20.77], [-0.01, 2.58, 20.86], [1.26, 6.72, 21.18], [1.26, 4.42, 21.89], [-0.01, 0.13, 22.01], [-0.0, 10.67, 22.36], [0.0, 8.16, 22.7], [1.26, 2.17, 22.96], [3.79, 8.7, 2.01], [2.53, 1.59, 2.28], [2.52, 4.09, 2.64], [2.52, 6.67, 3.01], [3.79, 10.94, 3.04], [3.79, 0.11, 3.78], [2.52, 9.09, 4.12], [3.79, 2.54, 4.22], [3.78, 4.98, 4.61], [2.52, 11.55, 5.06], [3.78, 7.33, 5.27], [2.52, 0.89, 5.74], [3.78, 9.8, 6.18], [2.52, 3.3, 6.22], [2.51, 5.67, 6.7], [3.8, 12.3, 7.02], [2.5, 8.07, 7.36], [3.77, 1.61, 7.76], [3.77, 4.03, 8.26], [2.5, 10.5, 8.24], [3.78, 6.44, 8.72], [3.76, 8.74, 9.45], [2.5, 12.85, 8.96], [2.49, 2.5, 9.85], [2.5, 5.01, 10.2], [3.75, 11.0, 10.45], [3.78, 6.92, 11.16], [4.39, 1.43, 11.95], [2.49, 9.03, 11.59], [3.75, 3.71, 11.78], [2.46, 12.01, 12.46], [2.5, 5.57, 12.82], [3.76, 10.14, 13.33], [2.51, 2.71, 13.64], [3.78, 7.6, 13.59], [3.76, 0.52, 14.04], [3.76, 4.71, 14.75], [2.5, 11.62, 14.86], [2.5, 9.1, 15.22], [2.51, 6.64, 15.68], [3.76, 2.3, 15.73], [3.76, 13.09, 16.38], [2.51, 4.1, 16.83], [3.78, 10.69, 16.78], [3.78, 8.29, 17.21], [2.51, 1.56, 17.76], [3.79, 5.92, 17.81], [2.51, 12.29, 18.36], [3.78, 3.31, 18.83], [2.51, 9.93, 18.79], [2.52, 7.54, 19.23], [3.78, 0.79, 19.8], [2.52, 5.1, 19.83], [3.78, 11.58, 20.41], [3.79, 9.15, 20.77], [2.52, 2.58, 20.85], [3.8, 6.72, 21.18], [3.79, 4.42, 21.89], [2.52, 0.13, 22.01], [2.52, 10.67, 22.35], [2.53, 8.17, 22.7], [3.79, 2.17, 22.96], [6.32, 8.7, 2.01], [5.06, 1.59, 2.28], [5.05, 4.1, 2.64], [5.05, 6.68, 3.02], [6.32, 10.94, 3.04], [6.32, 0.11, 3.78], [5.05, 9.1, 4.14], [6.32, 2.55, 4.22], [6.31, 4.99, 4.61], [5.05, 11.56, 5.06], [6.3, 7.33, 5.27], [5.05, 0.9, 5.74], [6.3, 9.82, 6.21], [5.04, 3.3, 6.22], [5.03, 5.68, 6.7], [6.3, 12.3, 7.06], [5.03, 8.09, 7.37], [6.3, 1.59, 7.78], [6.3, 4.05, 8.23], [5.02, 10.55, 8.28], [6.29, 6.45, 8.72], [6.29, 8.77, 9.45], [5.03, 12.95, 9.12], [5.04, 2.44, 9.75], [5.06, 4.96, 10.24], [6.29, 11.11, 10.43], [6.29, 6.95, 11.16], [6.34, 0.6, 10.99], [5.02, 9.06, 11.57], [6.3, 3.29, 11.71], [5.01, 12.09, 12.34], [5.07, 5.51, 12.81], [6.28, 10.15, 13.32], [5.03, 2.88, 13.74], [6.3, 7.61, 13.58], [6.29, 0.65, 13.67], [6.31, 4.72, 14.78], [5.03, 11.67, 14.79], [5.03, 9.13, 15.22], [5.04, 6.66, 15.67], [6.31, 2.3, 15.7], [6.29, 13.13, 16.27], [5.04, 4.08, 16.81], [6.3, 10.72, 16.76], [6.3, 8.31, 17.2], [5.05, 1.57, 17.73], [6.31, 5.92, 17.8], [5.05, 12.31, 18.34], [6.31, 3.31, 18.83], [5.05, 9.94, 18.79], [5.05, 7.55, 19.23], [6.31, 0.8, 19.8], [5.05, 5.11, 19.83], [6.31, 11.58, 20.41], [6.32, 9.15, 20.78], [5.05, 2.58, 20.86], [6.32, 6.72, 21.18], [6.32, 4.42, 21.89], [5.05, 0.13, 22.01], [5.05, 10.67, 22.36], [5.06, 8.16, 22.7], [6.32, 2.17, 22.96], [0.82, 1.35, 11.87], [2.68, 0.46, 10.97]]}, "run_times": ["search for forms and paths on the learned potential PET-MAD, 23 runs (107 to 217 atoms): 2 to 5,277 s each on 8 vCPUs (AMD EPYC, Intel Xeon).", "search for forms and paths on the learned potential PET-MAD, 2 runs (215 to 217 atoms): 2,188 to 10,492 s each on 16 vCPUs (AMD EPYC, Intel Xeon).", "force constants on the learned potential PET-MAD, from which DFT's optimiser starts, 25 runs (215 to 217 atoms): 93 to 429 s each on 8 vCPUs (AMD EPYC, Intel Xeon).", "r²SCAN relaxations of forms, paths and saddles in the DFT code, 33 runs (215 to 217 atoms): 9 to 189 s each on one H100.", "r²SCAN single point, with a search for lower electronic states, in the DFT code, 27 runs (107 to 217 atoms): 41 to 103 s each on one H100.", "PBEsol stresses of the perfect crystal, for its lattice, in the DFT code (1 atoms): 4 s on 16 vCPUs (AMD EPYC).", "PBEsol single point, with a search for lower electronic states, in the DFT code, 11 runs (215 to 217 atoms): 27 to 34 s each on one H100.", "RPBE stresses of the perfect crystal, for its lattice, in the DFT code (1 atoms): 5 s on 16 vCPUs (AMD EPYC).", "RPBE single point, with a search for lower electronic states, in the DFT code, 11 runs (215 to 217 atoms): 29 to 45 s each on one H100.", "r²SCAN single point, with a search for lower electronic states, in the DFT code, 4 runs (107 to 216 atoms): 30 to 52 s each on one H200.", "PBEsol single point, with a search for lower electronic states, in the DFT code (216 atoms): 29 s on one H200.", "RPBE single point, with a search for lower electronic states, in the DFT code (216 atoms): 28 s on one H200.", "r²SCAN relaxations of forms, paths and saddles in the DFT code, 4 runs (107 to 108 atoms): 102 to 197 s each on 8 vCPUs (AMD EPYC).", "PBEsol single point, with a search for lower electronic states, in the DFT code, 4 runs (107 to 108 atoms): 311 to 346 s each on 8 vCPUs (AMD EPYC).", "RPBE single point, with a search for lower electronic states, in the DFT code, 4 runs (107 to 108 atoms): 335 to 354 s each on 8 vCPUs (AMD EPYC).", "r²SCAN single point, with a search for lower electronic states, in the DFT code (108 atoms): 371 s on 16 vCPUs (AMD EPYC)."]}